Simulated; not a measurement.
{"formula": "FePd4Au3", "space_group": "P4/mmm", "property": "Bader charges", "method": {"name": "r²SCAN, with Bader's analysis of the density", "program": "our DFT code", "known_error": "In our tests on over 100 crystals, our DFT code's and VASP's mean charges of an element differed by 0.01 e in the median, and by about 0.3 e at most, in perchlorates, where our DFT code's match a calculation with all the electrons."}, "notes": ["Sites are numbered by element in the order of the structure's list, and are given only where an element's atoms differ by 0.05 e or more.", "A Bader charge is not an oxidation state: in a salt it's usually smaller, and in an alloy it also counts how the atoms share the space.", "Our own script averages the atoms' charges, and gives any maximum of the density on a bond between two like atoms of a non-metal or metalloid to those atoms.", "Electrons between the atoms, as in an electride, count as an atom's unless the density has a maximum there.", "The values leave out spin–orbit coupling.", "The remaining notes are on the crystal's structure and ground state.", "r²SCAN can give a metal moments that are too large, or that the real one lacks, and can choose the wrong order."], "structure": {"cell": {"a": 4.047, "c": 7.631}, "sites": [["Fe", "1a", 0, 0, 0], ["Pd", "4i", 0, 0.5, 0.2377], ["Au", "1b", 0, 0, 0.5], ["Au", "1c", 0.5, 0.5, 0], ["Au", "1d", 0.5, 0.5, 0.5]], "relaxed_in": "r²SCAN", "starting_structure": "a guess, made by putting other elements into another crystal's structure, and relaxing or resizing it with learned potentials"}, "values": {"mean_charges_e": {"Fe": 0.91, "Pd": -0.08, "Au": -0.19}, "charges_of_unlike_sites_e": {"Au1": -0.12, "Au2": -0.35, "Au3": -0.11}, "mean_basin_volumes_Å3": {"Fe": 10.8, "Pd": 15.4, "Au": 17.5}}, "ground_state": {"method": "r²SCAN", "program": "our DFT code", "energy_above_hull_meV_per_atom": 0, "magnetic_order": "ferromagnetic"}, "run_times": {"this_property": ["Our DFT code, r²SCAN single point with Bader charges (8 atoms, 720 k-points, spin-polarised): 74 s on 4 vCPUs (AMD EPYC)."]}}